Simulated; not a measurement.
{"property": "local vibrational modes of a defect", "host": "monoclinic HfO₂", "formula": "HfO2", "defect": "Si on a site of Hf paired with Ta on a site of Hf", "symbol": "Si_Hf–Ta_Hf", "charge": "+1", "space_group_of_the_host": "P2_1/c", "series": ["Local modes of Si on a site of Hf paired with another defect, in monoclinic HfO₂", "Local modes of Si_Hf–Ta_Hf in monoclinic HfO₂, by charge", "Local modes of Si_Hf–Ta_Hf(+1) across hosts"], "method": "Every value is calculated by DFT, and not measured, in the plane-wave PAW program VASP 6.6.1, and is in the meta-GGA r²SCAN unless it's under another method's name. The cell has 96 sites, on the lattice of r²SCAN in our DFT code, with one mean-value k-point, a cutoff of 500 eV and the PAW files Hf_sv_GW, O_GW_new, Si and Ta_sv_GW. Its charge has a uniform background, and its forces no correction for that. Each run began with a rough one in PBEsol, from neutral atoms, whose mismatch in charge can set off a BRMIX warning there. The form and spin that it starts from were the lowest at this charge in HSE06, in a search of many sites, shapes and spins in our DFT code, on an earlier build, in which this charge is stable for some Fermi levels. That leaves out states whose carrier spreads into the host's bands. Such a search misses a lower form in about 4% of cases. r²SCAN relaxed that start, and moved the light atom (Si#1) by ±0.02 Å along three axes. The other force constants began as the perfect supercell's in r²SCAN, with guessed springs for new bonds. Those that a local mode needs were then calculated, by further moves along it, until at least 95% of it lay along calculated moves. That analysis is by our own code. To compare methods, the screened hybrid HSE06 and the GGAs PBEsol and RPBE were each set to relax the defect in that cell, and to move it there along the highest of those modes, up to three (only the highest of a degenerate set), allowing for a small change in their shape. All keep that one lattice. Each method's own would change its values. There is no dispersion term, spin–orbit coupling, temperature or zero-point expansion of the lattice.", "lab_check": "For modes of heavier atoms, r²SCAN passed a check against 45 measured lines in semiconductors, with none in an oxide. It found no mode for one. Its harmonic values of the rest were 2.0% off on average and 9% at worst, and its changes between defects in one host were 8% off, with the right sign in 269 of the 270 that were over 3%. HSE06 was about 2% off, and PBEsol and RPBE 3 to 4% too low. Over both H and heavier atoms, 45 isotope shifts were 4.6% off. Most of the measured lines were read in abstracts, reviews and tables, and no mode in a gap of the host's bands was among them.", "known_error": "In 95 defects in oxides, nitrides and other crystals with wide gaps, a cell of about twice this size changed local modes by 0.5% on average and 2.6% at most, but for one that relaxed otherwise. A 2×2×2 k-mesh changed those of about 120 defects by 0.2% on average and 3% at most. Harder PAW files at 950 eV changed 115 defects' modes by 0.5% on average and 7% at most. Moving every atom changed three defects' by at most 0.2%. A mode near a band's edge can count as local in one cell and not in another, and one can be missed if it's weakly localised, above all in a gap, or if it lies mostly on a displaced neighbour. Under 1,000 cm⁻¹ HSE06's values, which come from its forces, are now and then rough. ", "definitions": "A local mode here lies outside the perfect crystal's phonon bands (over 1% above their top, or in a gap and 2.5% clear of them), and has at least 30% of its kinetic energy on the light atoms and their neighbours. The defect's other atoms may have modes of their own, which are given apart, and only where they were calculated and lie over 2% above the bands. The point group is that of the atoms within about 3 Å of the defect, to 0.05 Å. Modes that it makes degenerate are given as one, at their mean, since the cell's shape and its k-points can split them, and can lower the point group too. Wavenumbers are harmonic unless they're called anharmonic, and are for each element's commonest isotope. Whether a mode shows in infrared absorption or Raman scattering isn't calculated. A light atom's force constants and own wavenumbers are with every other atom held, along its three principal axes, and aren't lines of a spectrum. Its quartiles are those of the wavenumbers among which its kinetic energy along that axis is shared once all atoms move. Inside the host's bands these are rough, since they rest mostly on the perfect crystal's force constants, and are no sharp lines. A small v is a vacancy.", "structure_in_r²SCAN": {"shape": "One Si lies 0.55 Å from a 7-fold site of Hf, with 4 O at 1.64 to 1.72 Å. One Ta lies on a 7-fold site of Hf, with 7 O at 1.96 to 2.22 Å. Those two atoms are 3.84 Å apart.", "point_group": "C1", "atoms_Å": {"Si#1": "0.000 0.000 0.000", "O#2": "1.267 -1.000 0.298", "O#3": "0.581 1.367 -0.740", "O#4": "-1.036 -0.908 -0.985", "O#5": "0.038 0.594 1.610", "Ta#6": "-2.750 2.655 -0.374"}, "largest_force_left_eV/Å": 0.009}, "electrons_in_r²SCAN": {"net_spin_μB": 0, "least_gap_within_one_spin_at_the_k_point_eV": 4.39, "energies_of_other_net_spins_above_it_unrelaxed_eV": {"2 μB": 4.45}}, "top_of_the_host's_phonon_bands_in_r²SCAN": "820 cm⁻¹, from the force constants of a perfect cell of 144 sites. Those lack the long-range field of the longest longitudinal optical waves, which may lie higher, or in a gap. Without that field a gap among the optical bands can also close, and a mode in it then isn't listed.", "local_modes": [{"r²SCAN_wavenumber_cm⁻¹": 947, "degeneracy": 1, "lies": "15% above the host's phonon bands", "motion": "It mainly stretches O#2–Si#1.", "shares_of_its_kinetic_energy": {"O#2": 0.73, "Si#1": 0.18, "O#5": 0.04}, "moves_for_a_longest_of_1": {"Si#1": "-0.27 0.23 -0.12", "O#2": "0.74 -0.67 0.03", "O#5": "-0.06 0.12 0.19"}, "changes_of_bonds_with_those_moves": {"Si#1–O#2": 1.36, "Si#1–O#3": -0.12, "Si#1–O#5": 0.25}, "isotopes_in_r²SCAN": [{"change": "³⁰Si in place of ²⁸Si at Si#1", "wavenumber_cm⁻¹": 942, "shift_cm⁻¹": -5.6}, {"change": "¹⁸O in place of ¹⁶O at O#2", "wavenumber_cm⁻¹": 909, "shift_cm⁻¹": -38.5}], "by_method_cm⁻¹": {"r²SCAN": 947, "HSE06": 947, "PBEsol": 914, "RPBE": 928}, "methods'_range_as_%_of_their_mean": 3.6}, {"r²SCAN_wavenumber_cm⁻¹": 865, "degeneracy": 1, "lies": "5% above the host's phonon bands, but so near them that the longest longitudinal optical waves, which the cell lacks, may reach it", "motion": "It mainly stretches O#3–Si#1.", "shares_of_its_kinetic_energy": {"O#3": 0.59, "Si#1": 0.24, "O#5": 0.04}, "moves_for_a_longest_of_1": {"Si#1": "-0.14 -0.44 0.11", "O#2": "0.05 -0.05 -0.02", "O#3": "0.28 0.78 -0.55", "O#4": "0.04 0.06 0.02", "O#5": "-0.06 0.13 0.24"}, "changes_of_bonds_with_those_moves": {"Si#1–O#2": -0.11, "Si#1–O#3": 1.46, "Si#1–O#4": -0.32, "Si#1–O#5": 0.32}, "isotopes_in_r²SCAN": [{"change": "³⁰Si in place of ²⁸Si at Si#1", "wavenumber_cm⁻¹": 858, "shift_cm⁻¹": -6.7}, {"change": "¹⁸O in place of ¹⁶O at O#3", "wavenumber_cm⁻¹": 838, "shift_cm⁻¹": -26.7}], "by_method_cm⁻¹": {"r²SCAN": 865, "HSE06": 870, "PBEsol": 830, "RPBE": 835}, "methods'_range_as_%_of_their_mean": 4.8}], "light_atoms_in_r²SCAN": [{"atom": "Si#1", "neighbours_Å": {"O#2": 1.641, "O#3": 1.66, "O#4": 1.693, "O#5": 1.717}, "principal_axes": [{"axis": "0.57 -0.58 0.58", "force_constant_eV/Å²": 40.8, "own_wavenumber_cm⁻¹": 630, "quartiles_cm⁻¹": [370, 540, 780]}, {"axis": "0.45 0.81 0.37", "force_constant_eV/Å²": 37.2, "own_wavenumber_cm⁻¹": 601, "quartiles_cm⁻¹": [340, 540, 770]}, {"axis": "0.69 -0.05 -0.73", "force_constant_eV/Å²": 26.1, "own_wavenumber_cm⁻¹": 504, "quartiles_cm⁻¹": [270, 420, 640]}]}], "bonds_by_method_Å": {"mean from Si#1 to O#2, O#3 and O#4": {"r²SCAN": 1.665, "HSE06": 1.661, "PBEsol": 1.68, "RPBE": 1.681}}, "host_crystal": {"primitive_cell_Å": ["5.1136 0.0000 -0.0068", "0.0000 5.1816 0.0000", "-0.8647 0.0000 5.2237"], "supercell_matrices": {"96 sites": [[0, 0, -2], [2, 0, 1], [-1, -2, 0]]}}, "run_times": ["r²SCAN relaxation, force constants and local modes, in VASP, in the small cell (96 atoms): 3,623 s on 16 vCPUs (AMD EPYC).", "HSE06 relaxation and displacements, in VASP, in the small cell (96 atoms): 7,011 s on 32 vCPUs (AMD EPYC).", "PBEsol relaxation and displacements, in VASP, in the small cell (96 atoms): 1,112 s on 16 vCPUs (AMD EPYC).", "RPBE relaxation and displacements, in VASP, in the small cell (96 atoms): 1,075 s on 16 vCPUs (AMD EPYC).", "r²SCAN single point at another spin, in VASP, in the small cell (96 atoms): 366 s on 32 vCPUs (AMD EPYC)."]}